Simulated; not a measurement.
{"title": "Ordered monolayers of R–PO(OH)₂ (R = octadecyl) on bare monoclinic ZrO₂(001)", "method": "Plane-wave PAW DFT in VASP 6.6.1, at 0 K with no vibrations. rev-vdW-DF2 relaxed the structures, and r²SCAN+rVV10, optB88-vdW and BEEF-vdW are single points on those. The three vdW-DFs use VASP's recommended PAW datasets at 500 eV, and r²SCAN+rVV10 harder ones at 600 eV. The single points have real-space projectors, a dipole correction and on a metal a finer mesh of k-points than the relaxations. Smearing is Gaussian, of 0.15 eV on a metal and otherwise 0.03, and energies are extrapolated to none. At each density, rigid molecules with extended chains were packed from random starts, the learned potential PET-MAD-S with D3 relaxed and varied the best of those, and DFT relaxed the lowest few. The free molecule is the lowest of up to four conformers, with its chain extended. A second search on the potential began from the lowest arrangements of the heads and their protons that it had found with ethyl tails.", "known_errors": "This kind of calculation missed our marks against measured monolayers, each of which was compared at its measured density, or else at the one with the lowest energy per molecule. For 33 layers the change of work function was off by 0.5 to 0.6 eV (69 to 87%, by the functional), mostly too negative, which is about as poor as guessing one value. Only 8 of those were measured from a clean face, and there rev-vdW-DF2 was off by 0.4 eV (56%). The tilts of 22 were off by 23° (109%), mostly too large. The thicknesses of 13 were off by 18%, and the densities of 18 by 19%, both mostly too small. The energies are unchecked. A second, harder search of 55 random layers found a packing over 0.1 eV lower for 3 of them, by up to 0.3 eV (16%). It moved their changes of work function, which depend strongly on the packing, by about 0.14 eV (12%) on average, and by up to 1.6 eV. Finer k-points moved 16 layers' energies by at most 0.02 eV (0.3% on average). The layer is a perfect crystal with at most three molecules in its cell, on a flat face. So small a cell can space the heads unevenly, which overstates a layer's crowding. A real layer has disordered chains, domains and pinholes, and may rebuild the face, as thiolates do on Cu, Ag and Au by binding adatoms. The search started from the stated form of the head, with acidic protons free to move, so another form may be lower. No barrier to forming the layer, or to its falling apart, was calculated. The energies leave out the entropy that a gas loses on binding, and any solvent, so they don't by themselves say which density forms. ", "face": {"name": "bare monoclinic ZrO₂(001)", "made": "The slab was cut from the bulk crystal, with 4 trilayers, of which the lowest is held. Its back is bare and relaxed. It keeps the lattice constants of r²SCAN+rVV10, and was relaxed again in each layer's own cell.", "reference": "In some cells the clean face takes another form, which in rev-vdW-DF2 lowers its energy by 0.14 eV per nm², and changes its work function by +0.34 eV. The energies and changes of work function all count from that form, whose gain per area and vacuum level are from runs in one such cell."}, "molecule": {"formula": "C₁₈H₃₉O₃P", "smiles": "OP(=O)(O)CCCCCCCCCCCCCCCCCC", "R": "octadecyl"}, "equation": "R–PO(OH)₂ → RPO₃H* + H*", "notation": "* marks what is on the face, and a negative energy is downhill from the clean face and the gas. The H* is on one of the face's anions. A tilt is from the face's normal, and the thickness runs from the clean face's highest atom to each molecule's highest, both other than H, and is averaged over the cell's molecules. The change of work function is that of the vacuum level over the face, against that under the slab. It leaves out band bending.", "layers": [{"molecules_per_nm²": 3.73, "area_per_molecule_Å²": 26.8, "molecules_in_the_cell": 1, "k_points": "3×3", "energy_of_the_equation_per_molecule_eV": {"rev-vdW-DF2": -4.64, "r²SCAN+rVV10": -4.97, "optB88-vdW": -5.43, "BEEF-vdW": -3.65}, "energy_per_area_in_rev-vdW-DF2_eV_per_nm²": -17.3, "change_of_work_function_eV": {"rev-vdW-DF2": -1.62, "r²SCAN+rVV10": -1.64, "optB88-vdW": -1.62, "BEEF-vdW": -1.57}, "tilt_of_each_tail_degrees": [49], "thickness_Å": 17.2, "gauche_bonds_within_the_cell's_tails": 0, "each_molecule's_bonds_to_the_face_Å": ["O–Zr 2.21, O–Zr 2.26, O–Zr 2.49"], "packings_relaxed_with_the_potential": 240, "DFT's_other_packings_above_it_eV_per_molecule": [0.04, 0.04, 0.29], "notes_on_the_results": {"doubts": ["One of the face's O has moved by 0.8 Å under the layer, and the values include that change of the face."]}}, {"molecules_per_nm²": 2.48, "area_per_molecule_Å²": 40.2, "molecules_in_the_cell": 2, "k_points": "2×3", "energy_of_the_equation_per_molecule_eV": {"rev-vdW-DF2": -4.85, "r²SCAN+rVV10": -5.3, "optB88-vdW": -5.61, "BEEF-vdW": -3.64}, "energy_per_area_in_rev-vdW-DF2_eV_per_nm²": -12.0, "change_of_work_function_eV": {"rev-vdW-DF2": -1.86, "r²SCAN+rVV10": -1.87, "optB88-vdW": -1.86, "BEEF-vdW": -1.78}, "tilt_of_each_tail_degrees": [65, 65], "thickness_Å": 11.8, "gauche_bonds_within_the_cell's_tails": 0, "each_molecule's_bonds_to_the_face_Å": ["O–Zr 2.14, O–Zr 2.17, O–Zr 2.32, O–Zr 2.42, O–Zr 2.58", "O–Zr 2.18, O–Zr 2.18, O–Zr 2.30, O–Zr 2.41"], "packings_relaxed_with_the_potential": 480, "DFT's_other_packings_above_it_eV_per_molecule": [0.01], "notes_on_the_results": {"doubts": ["Protons moved as it relaxed. In each cell the molecules have given 4 to the face, where by the equation they give 2. The values are of the relaxed structure.", "One of the face's O has moved by 2.9 Å under the layer, and the values include that change of the face."]}}], "between_the_densities": {"molecules_per_nm²_with_the_lowest_energy_per_molecule": {"rev-vdW-DF2": 2.48, "r²SCAN+rVV10": 2.48, "optB88-vdW": 2.48, "BEEF-vdW": 3.73}, "one_density_is_within_0.05_eV_of_the_lowest_in_every_method": true, "energy_of_each_added_molecule_eV": {"from 2.48 to 3.73 per nm²": {"rev-vdW-DF2": -4.2, "r²SCAN+rVV10": -4.3, "optB88-vdW": -5.1, "BEEF-vdW": -3.7}}, "note": "An added molecule's energy is a small difference between two layers, which magnifies their errors several times."}, "structure_of_one_layer": {"molecules_per_nm²": 3.73, "cell_Å": [[5.128, 0.0, 0.0], [0.0, 5.232, 0.0], [0.0, 0.0, 54.0]], "atoms_Å": ["O 4.07 3.73 1.00 held", "O 1.31 1.07 1.24 held", "Zr 2.83 5.00 1.90 held", "Zr 0.12 2.43 2.08 held", "O 1.55 3.73 2.69 held", "O 3.70 1.30 2.99 held", "O 3.97 3.99 3.60", "O 0.93 1.58 3.99", "Zr 2.51 2.83 4.50", "Zr 4.82 0.21 4.84", "O 1.26 4.18 5.34", "O 3.25 1.30 5.78", "O 3.65 3.88 6.21", "O 0.50 0.99 6.71", "Zr 2.12 4.99 7.17", "Zr 4.39 2.38 7.52", "O 0.88 3.59 8.01", "O 2.83 1.31 8.45", "O 3.25 3.97 8.87", "O 0.06 1.57 9.38", "Zr 1.72 2.75 9.83", "Zr 4.04 0.15 10.23", "O 0.56 4.22 10.70", "O 2.21 0.98 10.97", "O 4.53 1.31 12.05", "P 3.90 2.61 12.56", "O 3.13 3.42 11.46", "O 5.04 3.56 13.11", "C 2.86 2.34 14.00", "C 2.50 3.65 14.72", "C 1.51 3.44 15.87", "C 0.97 4.77 16.40", "C -0.00 4.61 17.57", "C -0.57 5.93 18.07", "C -1.55 5.77 19.24", "C -2.11 7.09 19.76", "C -3.08 6.91 20.93", "C -3.64 8.23 21.46", "C -4.63 8.06 22.61", "C -5.19 9.37 23.14", "C -6.17 9.20 24.30", "C -6.72 10.52 24.84", "C -7.70 10.34 26.01", "C -8.24 11.67 26.54", "C -9.22 11.50 27.70", "C -9.74 12.84 28.24", "H 5.51 3.95 12.29", "H 1.95 1.82 13.64", "H 3.40 1.64 14.66", "H 3.43 4.12 15.10", "H 2.07 4.36 13.99", "H 0.67 2.82 15.51", "H 2.00 2.88 16.68", "H 1.81 5.42 16.72", "H 0.47 5.31 15.57", "H -0.83 3.94 17.27", "H 0.51 4.09 18.40", "H 0.26 6.60 18.38", "H -1.08 6.45 17.24", "H -1.04 5.23 20.07", "H -2.38 5.11 18.93", "H -2.61 7.63 18.94", "H -1.27 7.74 20.08", "H -2.58 6.37 21.75", "H -3.92 6.26 20.61", "H -2.81 8.89 21.78", "H -4.14 8.78 20.63", "H -5.46 7.40 22.29", "H -4.13 7.51 23.44", "H -5.69 9.92 22.32", "H -4.35 10.03 23.46", "H -5.66 8.65 25.13", "H -7.01 8.55 23.98", "H -5.88 11.17 25.15", "H -7.23 11.06 24.02", "H -8.54 9.70 25.69", "H -7.19 9.79 26.82", "H -8.73 12.22 25.72", "H -7.39 12.30 26.87", "H -10.07 10.88 27.38", "H -8.73 10.94 28.52", "H -8.91 13.46 28.61", "H -10.25 13.41 27.45", "H -10.45 12.70 29.07", "H 1.51 0.25 10.96"]}, "run_times": ["rev-vdW-DF2 relaxation of a molecule in VASP, with the learned potential PET-MAD-S choosing the steps, 3 runs (61 atoms): 573 to 789 s each on 32 vCPUs (AMD EPYC).", "single points of a molecule in VASP, in rev-vdW-DF2, optB88-vdW, BEEF-vdW (61 atoms): 480 s on 32 vCPUs (AMD EPYC).", "single points of a molecule in VASP, in r²SCAN+rVV10 (61 atoms): 666 s on 32 vCPUs (Intel Xeon).", "search over packings with the learned potential PET-MAD-S and D3, 11 runs (37 to 85 atoms): 141 to 801 s each on 16 vCPUs (AMD EPYC, Intel Xeon).", "rev-vdW-DF2 relaxation in VASP, with the learned potential PET-MAD-S choosing the steps, 8 runs (72 to 194 atoms): 482 to 3,434 s each on 32 vCPUs (AMD EPYC, Intel Xeon).", "rev-vdW-DF2 relaxation in VASP, with the learned potential PET-MAD-S choosing the steps, 2 runs (24 atoms): 331 to 707 s each on 16 vCPUs (AMD EPYC, Intel Xeon).", "single points in VASP, in rev-vdW-DF2, optB88-vdW, BEEF-vdW, 3 runs (72 to 194 atoms): 429 to 2,011 s each on 32 vCPUs (AMD EPYC).", "single points in VASP, in r²SCAN+rVV10, 4 runs (24 to 194 atoms): 242 to 3,636 s each on 32 vCPUs (AMD EPYC, Intel Xeon).", "single points in VASP, in rev-vdW-DF2, with spin, 2 runs (85 to 194 atoms): 505 to 2,025 s each on 32 vCPUs (AMD EPYC, Intel Xeon).", "single points in VASP, in rev-vdW-DF2, optB88-vdW, BEEF-vdW (24 atoms): 437 s on 16 vCPUs (Intel Xeon).", "search over packings with the learned potential PET-MAD-S and D3, 11 runs (98 to 194 atoms): 797 to 3,689 s each on 32 vCPUs (AMD EPYC, Intel Xeon)."]}